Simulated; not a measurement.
{"material": "Pm-3m LuPd(110) on P6₃/m Si₃N₄(10-10)", "family": "metals on semiconductors and insulators", "design": {"substrate": "Si3N4", "film": "LuPd", "fit": 1}, "method": "One abrupt interface between two stoichiometric slabs in vacuum, at 0 K, with the film strained to the substrate. Indices are on the axes of each space group's standard setting. Each crystal was relaxed beforehand in r²SCAN+rVV10 in VASP. The learned potential PET-MAD ranked its faces and endings, and with D3 chose the arrangement, and but for magnetic metals and some other magnets set the film's thinning and inner displacements and each slab's far face, which DFT holds as they are. r²SCAN+rVV10 in our DFT code (PAW, 480 eV, dipole correction) relaxed up to 6 Å on each side of the interface, and the same atoms of each slab alone, for up to three pairs of endings. The values are those of the pair with the highest work of separation less the cost of its two cuts, which is the potential's less what the bare slabs gain in DFT. Band edges are those of the unstrained bulk crystals in HSE06, plus any spin–orbit shift from r²SCAN in VASP, lined up by the atoms' potentials in each slab's middle, and followed to the interface along any field there.", "check_against_measurements": {"summary": "The barriers were compared with published measurements on 249 pairs, whatever face was measured and with a pair's two barriers related by its measured gap, and were 0.45 eV off for electrons and 0.53 for holes (root mean square), with the largest misses on wide gaps. Their differences between two substrates under one metal beat predicting none, though for electrons only narrowly without the gaps of over 5 eV, but those between two metals on one substrate didn't: they were 0.44 eV off against 0.38, though 70% of those measured at 0.2 eV or more had the right sign. The works were compared with those of 62 pairs, mostly from liquid drops on ceramics or glass and then raised by 28% (the median by which the solid metals' calculated surface energies exceed their liquids' measured surface tensions), and were 0.76 J/m² too high on average, most of all on nitrides, SiC and diamond, and their differences were worse than predicting none (1.04 against 0.54 J/m²). The dipole is unchecked. Where two metals' barriers were calculated to differ by 0.65 eV or more, the measured difference was typically a third of that, so a ranking of metals is the calculation's, and may not hold in real contacts. The 25 electron barriers that were calculated at 0.6 eV or less, with 1.5 eV or more for holes, were 0.5 eV too low on average. About a fifth of the library was added after this comparison: most of its magnets, ordered alloys and semimetals, every crystal of over 24 atoms, and those with Pr, Nd or a noble gas. Eleven electron barriers with those metals, seven of them Cr's, were then 0.77 eV off, or 0.43 without Cr on BN, which was 2.2 eV too low. Three more were stopped unfinished.", "properties": {"electron barrier": {"bar": "missed, with an error in a change of substrate of 0.63 eV, against a bar of 0.40 and 1.31 for predicting no change", "least_change_taken_as_resolved": "0.65 eV"}, "hole barrier": {"bar": "missed, with an error in a change of substrate of 0.80 eV, against a bar of 0.40 and 1.71 for predicting no change", "least_change_taken_as_resolved": "0.8 eV"}}, "failed": {"a barrier's change between two metals on one substrate": "an error of 0.44 eV, against a bar of 0.40 and 0.38 for predicting no change", "work of separation": "an error in a change of 1.04 J/m², against a bar of 0.45 and 0.54 for predicting no change"}}, "known_limit": "Against measurements of liquid metals on crystals with a gap, this method's works of separation did worse than predicting no change. They are those of ideal, clean faces, and can be many times the measured ones, above all on diamond, SiC and nitrides. Where our DFT code holds a lanthanide's 4f shell in the core, it uses pslibrary's PAW files with an added f projector. That projector was set by agreement with VASP, so a repeat in VASP isn't wholly independent.", "warnings": ["The 4f electrons of Lu are held in the core, as for a trivalent atom, by pslibrary's PAW files with an added f projector that was set by agreement with VASP.", "Nothing tests how far the two crystals would react in time, or whether this interface could be grown. Other faces, endings or oxygen contents can give very different values."], "caution": "Some of these results are doubtful; see the notes after them.", "substrate": {"formula": "Si3N4", "space_group": "P6_3/m", "lattice_lengths_A": [7.597, 7.597, 2.903], "face": "(10-10)", "cells_in_the_ending": 1, "outer_planes_before_relaxing": "Si, N₃ at 0.6 Å, Si at 1.1 Å, Si at 1.5 Å", "on_the_relaxed_bare_face": "each element's outermost atom lies at a depth of 0.0 Å for N and 0.5 Å for Si", "hse06_gap_eV": 5.79, "r2scan_rvv10_gap_without_spin_orbit_coupling_eV": 4.97, "spin_orbit_coupling_included": false, "bare_ionisation_energy_eV": 8.13, "bare_electron_affinity_eV": 2.34}, "film": {"formula": "LuPd", "space_group": "Pm-3m", "lattice_lengths_A": [3.395, 3.395, 3.395], "face": "(110)", "cells_in_the_ending": 1, "outer_planes_before_relaxing": "LuPd, LuPd at 2.4 Å", "on_the_relaxed_bare_face": "each element's outermost atom lies at a depth of 0.0 Å for Lu and 0.3 Å for Pd", "note": "The lattice lengths are the unstrained crystal's, and the bare levels the strained film's.", "bare_work_function_eV": 3.5}, "fit": "4 cells of LuPd(110) on 3 of Si₃N₄(10-10), with [1-1-2] along [1-213], in 66.2 Å² and 166 atoms; the film is strained by +4.7% and −3.1% in the plane and −0.6% along its normal", "values": {"electron_barrier_eV": 3.42, "hole_barrier_eV": 2.37, "work_of_separation_J_per_m2": 2.93, "shortest_distance_across_A": 2.17, "interface_dipole_eV": -2.26}, "standard_errors": {}, "definitions": {"electron_barrier_eV": "The substrate's conduction edge less the Fermi level.", "hole_barrier_eV": "The Fermi level less the substrate's valence edge.", "work_of_separation_J_per_m2": "The energy to part the interface into two relaxed slabs, with the film still strained.", "shortest_distance_across_A": "The shortest distance between an atom of the substrate and one of the film.", "interface_dipole_eV": "How far joining raises the film's levels against the substrate's, from where a common vacuum level puts them."}, "search": ["the learned potential PET-MAD, with D3's dispersion, relaxed 32 placings, and has a work of separation of 2.95 J/m² for this one", "Si₃N₄ ends, before relaxing and in one cell of its face, in Si, N₃ at 0.6 Å, Si at 1.1 Å, Si at 1.5 Å", "LuPd ends, before relaxing and in one cell of its face, in LuPd, LuPd at 2.4 Å"], "other_endings": [], "bonding": "shortest distance across 2.17 Å (Lu–N, the film's atom first); contacts within 1.17 times their covalent radii and 0.7 Å of both atoms' shortest: Lu–N 10.6 per nm² at 2.17–2.86 Å, Pd–Si 3.0 per nm² at 2.39–2.43 Å, Lu–Si 3.0 per nm² at 2.73–2.82 Å", "structure": {"cell_A": [[2.903, 7.597, 0.0], [-8.708, 0.0, 0.0], [0.0, 0.0, 43.2]], "symbols": "Si N N N Si Si N N Si Si N N N Si Si N N N Si Si N N Si Si N N N Si Si N N N Si Si N N Si Si N N N Si Si N N N Si Si N N Si Si N N N Si Si N N N Si Si N N Si Si N N N Si Si N N N Si Si N N Si Si N N N Si Si N N N Si Si N N Si Si N N N Si Si N N N Si Si N N Si Si N N N Si Si N N N Si Si N N Si Si N N N Si Lu Pd Lu Pd Lu Pd Lu Pd Lu Pd Lu Pd Lu Pd Lu Pd Lu Pd Lu Pd Lu Pd Lu Pd Lu Pd Lu Pd Lu Pd Lu Pd Lu Pd Lu Pd Lu Pd Lu Pd", "substrate_atoms": 126, "positions_from_the_learned_potential_A": [[-5.08, 7.37, 6.92], [-3.63, 3.79, 6.74], [-3.63, 6.57, 6.86], [-5.08, 1.39, 7.04], [-3.63, 2.33, 7.45], [-3.63, 5.01, 7.81], [-5.08, 5.27, 8.77], [-3.63, 2.35, 9.2], [-5.08, 2.41, 10.15], [-5.08, 5.4, 10.51], [-3.63, 6.23, 10.95], [-5.08, 1.01, 11.16], [-5.08, 3.8, 11.17], [-3.63, 0.22, 11.66], [-5.08, 3.58, 12.89], [-3.63, 7.6, 13.37], [-3.63, 2.78, 13.39], [-5.08, 5.17, 13.59], [-3.63, 6.0, 14.04], [-3.63, 1.38, 14.42], [-5.08, 1.41, 15.36], [-3.63, 6.19, 15.77], [-5.08, 6.22, 16.71], [-5.08, 1.59, 17.09], [-3.63, 2.43, 17.54], [-5.08, 4.82, 17.74], [-5.08, 0.0, 17.76], [-3.63, 4.01, 18.24], [-5.08, 7.38, 19.47], [-3.62, 3.81, 19.95], [-3.63, 6.58, 19.99], [-5.08, 1.37, 20.16], [-3.63, 2.21, 20.6], [-3.62, 5.18, 21.0], [-5.07, 5.17, 21.96], [-3.64, 2.41, 22.32], [-5.08, 2.35, 23.25], [-5.09, 5.18, 23.68], [-3.64, 5.98, 24.24], [-5.15, 0.88, 24.18], [-5.07, 3.62, 24.44], [-3.62, 0.26, 24.78], [-2.18, 7.37, 6.92], [-0.72, 3.79, 6.74], [-0.73, 6.57, 6.86], [-2.18, 1.39, 7.04], [-0.73, 2.33, 7.45], [-0.73, 5.01, 7.81], [-2.18, 5.27, 8.77], [-0.73, 2.35, 9.2], [-2.18, 2.41, 10.15], [-2.18, 5.4, 10.51], [-0.73, 6.23, 10.95], [-2.18, 1.01, 11.16], [-2.18, 3.8, 11.17], [-0.73, 0.22, 11.66], [-2.18, 3.58, 12.89], [-0.73, 7.6, 13.37], [-0.73, 2.78, 13.39], [-2.18, 5.17, 13.59], [-0.73, 6.0, 14.04], [-0.73, 1.38, 14.42], [-2.18, 1.41, 15.36], [-0.73, 6.19, 15.77], [-2.18, 6.22, 16.71], [-2.18, 1.59, 17.09], [-0.73, 2.43, 17.54], [-2.18, 4.82, 17.74], [-2.18, 0.0, 17.76], [-0.73, 4.01, 18.24], [-2.18, 7.38, 19.47], [-0.73, 3.8, 19.95], [-0.73, 6.58, 19.97], [-2.18, 1.37, 20.17], [-0.72, 2.21, 20.6], [-0.72, 5.18, 20.99], [-2.16, 5.25, 21.96], [-0.72, 2.38, 22.32], [-2.18, 2.41, 23.26], [-2.13, 5.25, 23.69], [-0.7, 6.08, 24.34], [-2.2, 0.88, 24.03], [-2.18, 3.7, 24.37], [-0.8, 0.08, 24.66], [0.72, 7.37, 6.92], [-6.53, 3.79, 6.74], [2.18, 6.57, 6.86], [-7.98, 1.39, 7.04], [-6.53, 2.33, 7.45], [-6.53, 5.01, 7.81], [0.73, 5.27, 8.77], [-6.53, 2.35, 9.2], [0.73, 2.41, 10.15], [0.72, 5.4, 10.51], [2.18, 6.23, 10.95], [-7.98, 1.01, 11.16], [0.73, 3.8, 11.17], [-6.53, 0.22, 11.66], [0.73, 3.58, 12.89], [2.18, 7.6, 13.37], [-6.53, 2.78, 13.39], [0.73, 5.17, 13.59], [2.18, 6.0, 14.04], [-6.53, 1.38, 14.42], [-7.98, 1.41, 15.36], [2.18, 6.19, 15.77], [0.73, 6.22, 16.71], [-7.98, 1.59, 17.09], [-6.53, 2.43, 17.54], [0.73, 4.82, 17.74], [-7.98, 0.0, 17.76], [-6.53, 4.01, 18.24], [0.73, 7.38, 19.47], [-6.53, 3.8, 19.95], [2.18, 6.58, 20.0], [-7.98, 1.37, 20.15], [-6.53, 2.2, 20.6], [-6.53, 5.17, 21.01], [0.71, 5.21, 21.96], [-6.55, 2.36, 22.32], [0.71, 2.37, 23.28], [0.73, 5.21, 23.69], [2.19, 6.05, 24.09], [-7.97, 0.92, 24.31], [0.78, 3.66, 24.39], [-6.54, 0.03, 24.84], [-0.4, 6.01, 36.46], [-3.3, 6.96, 36.19], [-4.76, 0.31, 33.99], [-1.86, 5.06, 34.14], [-0.41, 6.01, 31.66], [-3.31, 6.96, 31.66], [-4.76, 0.39, 29.3], [-1.86, 5.18, 29.11], [-0.27, 5.93, 26.79], [-3.19, 7.01, 27.11], [-0.4, 0.31, 36.46], [-3.3, 1.26, 36.19], [-1.86, 2.21, 33.99], [1.05, 6.96, 34.14], [-0.41, 0.31, 31.66], [-3.31, 1.26, 31.66], [-2.02, 2.36, 29.29], [0.98, 6.97, 29.3], [-0.18, 0.5, 27.27], [-3.42, 1.18, 27.05], [-3.3, 4.11, 36.46], [-6.21, 5.06, 36.19], [-4.76, 6.01, 33.99], [-4.76, 3.16, 34.14], [-3.31, 4.11, 31.66], [-6.21, 5.06, 31.66], [-4.66, 5.85, 29.32], [-4.84, 3.11, 28.75], [-3.46, 4.1, 26.12], [-6.2, 5.32, 27.17], [-6.21, 2.21, 36.46], [-0.4, 3.16, 36.19], [1.05, 4.11, 33.99], [-7.66, 1.26, 34.14], [-6.21, 2.21, 31.66], [-0.41, 3.16, 31.66], [1.03, 4.01, 29.19], [-7.55, 1.19, 29.52], [-6.59, 2.82, 25.96], [-0.72, 3.2, 27.05]], "relaxed_positions_A": [[-5.08, 7.37, 6.92], [-3.63, 3.79, 6.74], [-3.63, 6.57, 6.86], [-5.08, 1.39, 7.04], [-3.63, 2.33, 7.45], [-3.63, 5.01, 7.81], [-5.08, 5.27, 8.77], [-3.63, 2.35, 9.2], [-5.08, 2.41, 10.15], [-5.08, 5.4, 10.51], [-3.63, 6.23, 10.95], [-5.08, 1.01, 11.16], [-5.08, 3.8, 11.17], [-3.63, 0.22, 11.66], [-5.08, 3.58, 12.89], [-3.63, 7.6, 13.37], [-3.63, 2.78, 13.39], [-5.08, 5.17, 13.59], [-3.63, 6.0, 14.04], [-3.63, 1.38, 14.42], [-5.08, 1.41, 15.36], [-3.63, 6.19, 15.77], [-5.08, 6.22, 16.71], [-5.08, 1.59, 17.09], [-3.63, 2.43, 17.54], [-5.08, 4.82, 17.74], [-5.08, 0.0, 17.76], [-3.63, 4.01, 18.24], [-5.08, 7.38, 19.47], [-3.62, 3.81, 19.95], [-3.63, 6.58, 19.98], [-5.09, 1.38, 20.15], [-3.64, 2.21, 20.61], [-3.62, 5.18, 21.01], [-5.08, 5.17, 21.96], [-3.65, 2.39, 22.33], [-5.09, 2.35, 23.27], [-5.1, 5.22, 23.69], [-3.64, 6.01, 24.24], [-5.17, 0.92, 24.26], [-5.07, 3.65, 24.43], [-3.65, 0.27, 24.86], [-2.18, 7.37, 6.92], [-0.72, 3.79, 6.74], [-0.73, 6.57, 6.86], [-2.18, 1.39, 7.04], [-0.73, 2.33, 7.45], [-0.73, 5.01, 7.81], [-2.18, 5.27, 8.77], [-0.73, 2.35, 9.2], [-2.18, 2.41, 10.15], [-2.18, 5.4, 10.51], [-0.73, 6.23, 10.95], [-2.18, 1.01, 11.16], [-2.18, 3.8, 11.17], [-0.73, 0.22, 11.66], [-2.18, 3.58, 12.89], [-0.73, 7.6, 13.37], [-0.73, 2.78, 13.39], [-2.18, 5.17, 13.59], [-0.73, 6.0, 14.04], [-0.73, 1.38, 14.42], [-2.18, 1.41, 15.36], [-0.73, 6.19, 15.77], [-2.18, 6.22, 16.71], [-2.18, 1.59, 17.09], [-0.73, 2.43, 17.54], [-2.18, 4.82, 17.74], [-2.18, 0.0, 17.76], [-0.73, 4.01, 18.24], [-2.18, 7.38, 19.47], [-0.73, 3.8, 19.95], [-0.73, 6.58, 19.96], [-2.18, 1.37, 20.16], [-0.73, 2.2, 20.61], [-0.73, 5.18, 20.99], [-2.16, 5.25, 21.96], [-0.73, 2.37, 22.33], [-2.19, 2.4, 23.28], [-2.14, 5.26, 23.7], [-0.7, 6.09, 24.36], [-2.22, 0.88, 24.07], [-2.19, 3.71, 24.36], [-0.83, 0.09, 24.79], [0.72, 7.37, 6.92], [-6.53, 3.79, 6.74], [2.18, 6.57, 6.86], [-7.98, 1.39, 7.04], [-6.53, 2.33, 7.45], [-6.53, 5.01, 7.81], [0.73, 5.27, 8.77], [-6.53, 2.35, 9.2], [0.73, 2.41, 10.15], [0.72, 5.4, 10.51], [2.18, 6.23, 10.95], [-7.98, 1.01, 11.16], [0.73, 3.8, 11.17], [-6.53, 0.22, 11.66], [0.73, 3.58, 12.89], [2.18, 7.6, 13.37], [-6.53, 2.78, 13.39], [0.73, 5.17, 13.59], [2.18, 6.0, 14.04], [-6.53, 1.38, 14.42], [-7.98, 1.41, 15.36], [2.18, 6.19, 15.77], [0.73, 6.22, 16.71], [-7.98, 1.59, 17.09], [-6.53, 2.43, 17.54], [0.73, 4.82, 17.74], [-7.98, 0.0, 17.76], [-6.53, 4.01, 18.24], [0.73, 7.38, 19.47], [-6.54, 3.8, 19.96], [2.18, 6.58, 19.98], [-7.99, 1.38, 20.15], [-6.54, 2.2, 20.61], [-6.54, 5.18, 21.01], [0.7, 5.21, 21.95], [-6.56, 2.34, 22.33], [0.7, 2.37, 23.3], [0.73, 5.25, 23.69], [2.18, 6.09, 24.09], [-7.99, 0.94, 24.38], [0.78, 3.69, 24.37], [-6.56, 0.03, 24.91], [-0.25, 6.05, 36.47], [-3.15, 7.0, 36.2], [-4.61, 0.35, 34.01], [-1.7, 5.1, 34.15], [-0.25, 6.04, 31.67], [-3.16, 6.99, 31.67], [-4.62, 0.43, 29.22], [-1.7, 5.24, 29.21], [-0.13, 5.91, 26.8], [-3.1, 6.96, 27.14], [-0.25, 0.35, 36.47], [-3.15, 1.3, 36.2], [-1.7, 2.25, 34.01], [1.2, 7.0, 34.15], [-0.25, 0.35, 31.67], [-3.16, 1.3, 31.67], [-1.94, 2.44, 29.32], [1.12, 7.02, 29.36], [-0.04, 0.56, 27.36], [-3.15, 1.14, 27.07], [-3.15, 4.15, 36.47], [-6.05, 5.1, 36.2], [-4.61, 6.05, 34.01], [-4.61, 3.2, 34.15], [-3.16, 4.15, 31.67], [-6.06, 5.09, 31.67], [-4.52, 5.84, 29.33], [-4.76, 3.14, 28.71], [-3.44, 4.08, 26.1], [-6.08, 5.36, 27.25], [-6.05, 2.25, 36.47], [-0.25, 3.2, 36.2], [1.2, 4.15, 34.01], [-7.51, 1.3, 34.15], [-6.06, 2.25, 31.67], [-0.25, 3.2, 31.67], [1.15, 4.01, 29.21], [-7.37, 1.2, 29.59], [-6.62, 2.92, 25.92], [-0.69, 3.21, 27.09]], "largest_force_eV_per_A": 0.019}, "notes_on_the_results": {"warnings": ["Alone, the slab of Si₃N₄ has states deep in its gap, as a face that isn't fully reconstructed does. Its bare levels, the dipole and the work may therefore be far from a real surface's, and so may the line-up where the crystals hardly bond.", "The joined cell has rearranged, moving an atom of Lu in LuPd by 1.3 Å, and another search could end elsewhere.", "The crystals have begun to react or mix, and the values include that. These atoms have lost at least half of their shortest bonds to their own crystal, and are bonded to the other: 1 Lu of LuPd (from Pd to N)."]}, "run_times": ["structure search with the learned potential PET-MAD and D3 (166 atoms): 481 s on 16 vCPUs (Intel Xeon).", "r²SCAN+rVV10 potentials and edges of a bulk crystal in our DFT code (14 atoms): 7 s on 16 vCPUs (AMD EPYC).", "HSE06 band edges of a bulk crystal in our DFT code (14 atoms): 12 s on 16 vCPUs (AMD EPYC).", "r²SCAN+rVV10 relaxation of a slab in our DFT code, 2 runs (40 to 166 atoms): 77 to 2,904 s each on 16 vCPUs (AMD EPYC).", "r²SCAN+rVV10 single point of a slab in our DFT code, 2 runs (40 to 166 atoms): 121 to 2,124 s each on 16 vCPUs (AMD EPYC, Intel Xeon).", "r²SCAN+rVV10 relaxation of a slab in our DFT code (126 atoms): 1,145 s on 16 vCPUs (Intel Xeon).", "r²SCAN+rVV10 single point of a slab in our DFT code (126 atoms): 74 s on 16 vCPUs (AMD EPYC)."]}